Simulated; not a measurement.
{"formula": "Sr6ZnNb2O12", "space_group": "C2/m", "property": "phonon spectrum", "method": {"name": "harmonic phonons by finite displacements in r²SCAN", "program": "Our DFT code for the forces and phonopy 4.13 for the interpolation, with our own scripts for the force constants and sums", "known_error": "In our tests of r²SCAN, 11 of 136 crystals with a measured structure had an imaginary mode, and in 7 crystals whose lowest mode was at 20i to 73i cm⁻¹, VASP's lay within 9 cm⁻¹ of it."}, "notes": ["The force constants are from frozen waves at 6 distinct wavevectors, on a superlattice that is at least 11 Å across.", "The LO–TO splitting is from Born charges and ε∞ found by perturbation theory in our DFT code with r²SCAN.", "The zone's boundary is listed only where a wave doubles the cell.", "The dispersion's lines are in the reciprocal axes of the conventional cell, and run from Γ up to the wave that doubles the primitive cell. A point with * is interpolated, which is least sure for the lowest branches, and can make a real mode imaginary. At ζ = 0 the longitudinal modes have their shift for that direction.", "A negative frequency is an imaginary one.", "Wavevectors q are in the reciprocal axes of the conventional cell.", "The remaining notes are on the crystal's structure and ground state.", "The gap in r²SCAN is typically 20 to 30% too narrow, by our tests."], "caution": "Some of these results are doubtful; see the notes after them.", "structure": {"cell": {"a": 16.893, "b": 5.642, "c": 6.949, "beta": 113.91}, "sites": [["Sr", "4i", 0.1093, 0, 0.7089], ["Sr", "4i", 0.2039, 0, 0.2942], ["Sr", "4i", 0.4505, 0, 0.7092], ["Zn", "2a", 0, 0, 0], ["Nb", "4i", 0.3358, 0, 0.0017], ["O", "4e", 0.25, 0.25, 0], ["O", "4i", 0.0574, 0, 0.3376], ["O", "4i", 0.2807, 0, 0.6826], ["O", "4i", 0.3864, 0, 0.317], ["O", "8j", 0.086, 0.2566, 0.0009]], "relaxed_in": "r²SCAN", "starting_structure": "a guess, made by putting other elements into another crystal's structure, and relaxing or resizing it with learned potentials"}, "values": {"has_imaginary_modes": true, "most_imaginary_frequency_cm-1": -68, "most_imaginary_at": "q = (1, 0, 0)", "highest_frequency_cm-1": 851, "optical_frequencies_at_gamma_cm-1": [-38, 40, 43, 69, 81, 83, 87, 98, 101, 104, 106, 117, 120, 123, 132, 138, 142, 144, 148, 155, 172, 172, 178, 187, 191, 197, 202, 202, 207, 213, 214, 228, 237, 238, 246, 257, 259, 296, 316, 321, 325, 356, 362, 381, 382, 397, 414, 422, 440, 465, 493, 510, 535, 587, 591, 606, 633, 671, 815, 847], "frequencies_at_zone_boundary_cm-1": {"q = (1, 0, 0)": [-68, -46, 50, 57, 64, 64, 70, 78, 83, 88, 89, 99, 108, 109, 124, 128, 129, 132, 132, 138, 150, 156, 166, 167, 173, 176, 189, 192, 197, 199, 200, 212, 215, 224, 230, 241, 255, 257, 258, 282, 288, 319, 341, 349, 366, 372, 384, 388, 392, 428, 434, 454, 456, 503, 507, 560, 565, 577, 628, 669, 766, 798, 851], "q = (1, 0, 1/2)": [-46, -45, 36, 50, 69, 69, 78, 84, 84, 92, 97, 106, 107, 114, 125, 128, 130, 142, 144, 146, 149, 160, 161, 165, 167, 174, 176, 177, 184, 193, 207, 210, 227, 228, 234, 235, 238, 240, 262, 279, 283, 324, 329, 346, 364, 382, 388, 393, 408, 422, 436, 442, 444, 525, 534, 565, 567, 578, 628, 669, 748, 794, 851], "q = (0, 0, 1/2)": [28, 46, 48, 67, 67, 78, 79, 83, 85, 90, 90, 95, 102, 118, 123, 128, 130, 132, 143, 146, 149, 158, 160, 160, 166, 168, 172, 191, 195, 199, 209, 214, 216, 222, 225, 226, 234, 243, 256, 261, 286, 328, 330, 353, 365, 372, 383, 386, 407, 422, 433, 450, 455, 501, 536, 587, 606, 606, 634, 644, 671, 815, 847], "q = (1/2, 1/2, 1/2)": [54, 62, 71, 75, 78, 83, 87, 94, 101, 101, 108, 108, 117, 125, 126, 132, 132, 138, 144, 155, 158, 159, 169, 171, 176, 188, 188, 190, 197, 202, 205, 216, 221, 226, 242, 251, 254, 266, 270, 289, 295, 323, 324, 344, 363, 377, 390, 404, 406, 412, 419, 438, 455, 521, 527, 542, 551, 575, 615, 680, 766, 814, 822], "q = (1/2, 1/2, 0)": [66, 67, 73, 76, 77, 81, 87, 94, 99, 103, 105, 111, 116, 121, 125, 125, 133, 136, 138, 147, 150, 162, 167, 179, 182, 186, 188, 193, 200, 203, 209, 225, 226, 231, 249, 253, 258, 259, 272, 292, 308, 319, 332, 344, 354, 368, 379, 383, 408, 413, 426, 452, 464, 495, 507, 549, 558, 575, 610, 679, 772, 815, 824]}, "dispersion_cm-1": {"(ζ, 0, 0)": {"ζ = 0": [-38, 0, 0, 0, 40, 43, 69, 81, 83, 87, 98, 101, 104, 109, 120, 123, 132, 138, 141, 144, 146, 155, 157, 172, 172, 178, 187, 191, 202, 202, 203, 207, 213, 223, 228, 237, 238, 257, 259, 295, 296, 320, 325, 356, 362, 381, 382, 395, 400, 422, 436, 440, 466, 501, 510, 542, 587, 591, 606, 671, 748, 815, 847], "ζ = 1/2*": [-58, 30, 36, 42, 51, 57, 64, 74, 78, 93, 94, 98, 103, 107, 121, 123, 131, 132, 140, 144, 151, 155, 161, 170, 171, 183, 189, 194, 199, 200, 202, 213, 215, 218, 220, 240, 243, 259, 273, 282, 292, 314, 336, 354, 367, 375, 383, 392, 396, 425, 434, 446, 462, 502, 509, 549, 573, 586, 620, 670, 755, 807, 849], "ζ = 1": [-68, -46, 50, 57, 64, 64, 70, 78, 83, 88, 89, 99, 108, 109, 124, 128, 129, 132, 132, 138, 150, 156, 166, 167, 173, 176, 189, 192, 197, 199, 200, 212, 215, 224, 230, 241, 255, 257, 258, 282, 288, 319, 341, 349, 366, 372, 384, 388, 392, 428, 434, 454, 456, 503, 507, 560, 565, 577, 628, 669, 766, 798, 851]}, "(0, ζ, 0)": {"ζ = 0": [-38, 0, 0, 0, 40, 54, 73, 81, 87, 89, 98, 101, 104, 106, 117, 120, 130, 138, 142, 144, 148, 153, 155, 172, 172, 178, 191, 195, 197, 202, 207, 213, 213, 214, 237, 238, 246, 257, 259, 289, 316, 321, 325, 356, 362, 381, 382, 397, 408, 414, 422, 440, 465, 493, 510, 535, 591, 606, 633, 639, 754, 815, 847], "ζ = 1/2*": [64, 70, 71, 74, 76, 77, 94, 95, 97, 105, 108, 111, 113, 119, 121, 130, 135, 139, 140, 148, 150, 161, 167, 168, 175, 184, 193, 193, 204, 208, 213, 226, 230, 235, 243, 244, 253, 260, 280, 289, 312, 317, 333, 344, 356, 362, 381, 386, 406, 413, 425, 455, 463, 494, 508, 549, 559, 572, 614, 678, 772, 814, 825], "ζ = 1": [-68, -46, 50, 57, 64, 64, 70, 78, 83, 88, 89, 99, 108, 109, 124, 128, 129, 132, 132, 138, 150, 156, 166, 167, 173, 176, 189, 192, 197, 199, 200, 212, 215, 224, 230, 241, 255, 257, 258, 282, 288, 319, 341, 349, 366, 372, 384, 388, 392, 428, 434, 454, 456, 503, 507, 560, 565, 577, 628, 669, 766, 798, 851]}, "(0, 0, ζ)": {"ζ = 0": [-38, 0, 0, 0, 40, 43, 69, 81, 83, 87, 98, 101, 104, 106, 117, 121, 123, 132, 138, 142, 144, 148, 155, 172, 172, 179, 187, 197, 202, 202, 207, 213, 213, 215, 228, 237, 238, 248, 257, 259, 295, 317, 325, 356, 362, 381, 382, 396, 408, 422, 434, 440, 465, 510, 531, 587, 591, 606, 633, 662, 671, 815, 847], "ζ = 1/8*": [-39, 23, 23, 40, 41, 46, 71, 82, 82, 88, 97, 99, 100, 110, 118, 120, 125, 129, 133, 143, 145, 151, 157, 169, 172, 184, 188, 193, 200, 200, 208, 210, 212, 217, 229, 235, 238, 248, 257, 260, 294, 320, 326, 358, 361, 376, 383, 399, 405, 422, 435, 441, 465, 504, 535, 587, 593, 606, 633, 660, 671, 815, 847], "ζ = 1/4*": [-32, 41, 43, 43, 51, 74, 77, 82, 85, 90, 94, 95, 97, 114, 115, 120, 126, 127, 131, 141, 149, 159, 163, 165, 172, 178, 191, 191, 192, 201, 205, 208, 215, 220, 226, 232, 239, 245, 257, 262, 291, 324, 329, 357, 361, 368, 385, 398, 403, 422, 436, 445, 462, 497, 538, 587, 597, 606, 633, 654, 671, 815, 847], "ζ = 1/2": [28, 46, 48, 67, 67, 78, 79, 83, 85, 90, 90, 95, 102, 118, 123, 128, 130, 132, 143, 146, 149, 158, 160, 160, 166, 168, 172, 191, 195, 199, 209, 214, 216, 222, 225, 226, 234, 243, 256, 261, 286, 328, 330, 353, 365, 372, 383, 386, 407, 422, 433, 450, 455, 501, 536, 587, 606, 606, 634, 644, 671, 815, 847]}}, "density_of_states": {"bin_width_cm-1": 50, "percent_of_modes": [2, 14, 15, 14, 13, 6, 5, 7, 6, 3, 3, 4, 2, 2, 0, 1, 3, 0], "percent_imaginary": 0.6}, "mean_frequency_cm-1": null, "zero_point_energy_meV_per_atom": null, "vibrational_entropy_J_per_K_mol_atoms": null, "isochoric_heat_capacity_J_per_K_mol_atoms": null}, "ground_state": {"method": "r²SCAN", "program": "our DFT code", "energy_above_hull_meV_per_atom": 0, "magnetic_order": "none"}, "notes_on_the_results": {"notes": ["There are imaginary modes at 3 of the 6 wavevectors that were calculated. The lowest calculated mode is 68i cm⁻¹ at the zone-boundary point q = (1, 0, 0). It has 71% of its kinetic energy on O and 29% on Sr, and moves the atoms mostly along b. O moves furthest. So the crystal would distort at 0 K, unless zero-point motion prevents it. Heat can make such a structure stable, which harmonic phonons can't show.", "The optical frequencies at Γ are without the shift of the longitudinal modes, which takes none above the highest.", "The sums over the modes don't count as values, since they need every mode to be real. With every imaginary mode, which is 0.6% of all, taken as a real one of the same size, the sums over the zone give a mean frequency of 278 cm⁻¹, a zero-point energy of 51.7 meV per atom, and at 298 K an entropy of 26.4 and a heat capacity of 20.8 J/(K·mol of atoms). The lowest gap in the spectrum runs from 467 to 489 cm⁻¹."]}, "run_times": {"this_property": ["Our DFT code, r²SCAN single point, 173 runs: from 9 s (21 atoms, 64 k-points) to 42 s (42 atoms, 32 k-points) on 16 vCPUs (AMD EPYC), summing to 66 min.", "Our DFT code, r²SCAN DFPT permittivity and Born charges with their ground state (21 atoms, 48 k-points, further k-points of its own for the field's response): 28 s on 16 vCPUs (AMD EPYC).", "phonopy, phonon spectrum and thermal properties from given force constants (21 atoms): 11 s on 4 vCPUs (AMD EPYC).", "phonopy, phonon density of states from given force constants (21 atoms): 5 s on 4 vCPUs (AMD EPYC).", "phonopy, phonon dispersion from given force constants (21 atoms): 2 s on 4 vCPUs (AMD EPYC).", "Together these used 18 vCPU-hours."]}}